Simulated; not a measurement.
{"formula": "Sc3(SeO3)4F", "space_group": "P6_3", "property": "effective masses", "method": {"name": "r²SCAN without spin–orbit coupling or phonons, as the bare bands' conductivity masses, averaged over each edge's carriers at 300 K", "program": "The DFT code and BoltzTraP2 26.3.1"}, "notes": ["A carrier's mass is the harmonic mean over directions.", "The distance to the next band is the least at one k-point, among the states within 0.1 eV of the edge.", "Coordinates of k are in the reciprocal axes of the conventional cell.", "The remaining notes are on the crystal's structure and ground state.", "The gap in r²SCAN is typically 20 to 30% too narrow, by our tests."], "caution": "Some of these results are doubtful; see the notes after them.", "structure": {"cell": {"a": 9.66, "c": 6.783}, "sites": [["Sc", "6c", 0.0685, 0.5287, 0], ["Se", "2b", "1/3", "2/3", 0.599], ["Se", "6c", 0.1402, 0.3003, 0.2828], ["O", "6c", 0.0767, 0.719, 0.4577], ["O", "6c", 0.0984, 0.4551, 0.2926], ["O", "6c", 0.1107, 0.7553, 0.0685], ["O", "6c", 0.1544, 0.5378, 0.7103], ["F", "2b", "1/3", "2/3", 0.0327]], "relaxed_in": "r²SCAN", "starting_structure": "a guess, made by putting other elements into another crystal's structure, and relaxing or resizing it with learned potentials"}, "values": {"electron_mass_mₑ": 10, "electron_masses_by_direction_mₑ": {"in the ab plane": 12, "along c": 8.3}, "electron_density_of_states_mass_mₑ": 15, "effective_density_of_conduction_states_at_300_K_per_cm3": 1.5e+21, "conduction_bottom_at": "M", "distance_to_the_next_conduction_band_eV": 0.0, "hole_mass_mₑ": 11, "hole_masses_by_direction_mₑ": {"in the ab plane": 14, "along c": 7.9}, "hole_density_of_states_mass_mₑ": 12, "effective_density_of_valence_states_at_300_K_per_cm3": 9.9e+20, "valence_top_at": "Γ", "distance_to_the_next_valence_band_eV": 0.0}, "ground_state": {"method": "r²SCAN", "program": "dft", "energy_above_hull_meV_per_atom": 1, "magnetic_order": "none"}, "notes_on_the_results": {"notes": ["Two bands meet at the valence top, to within 5 meV.", "HSE06 puts the conduction bottom near k = (0.5, 0, 0.33), so the electrons' masses may differ from these."], "on_the_method": {"known_error": "We have no test on bands as narrow as its electrons' and holes', whose masses depend strongly on the functional, and whose real carriers often hop as small polarons."}}, "run_times": {"this_property": ["r²SCAN single point with band energies, 5 runs (40 atoms, 36 k-points): from 22 s (bands at 20 k-points) to 11 min (bands at 320 k-points) on 16 vCPUs, summing to 18 min.", "r²SCAN single point with band energies (40 atoms, 36 k-points, bands at 1 k-point): 31 s on 4 vCPUs (AMD EPYC).", "BoltzTraP2, band interpolation and Boltzmann transport (40 atoms, 18 bands, 256 irreducible k-points): 3 s on 4 vCPUs (AMD EPYC).", "Together these used 4.9 vCPU-hours."]}}